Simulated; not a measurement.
{"formula": "La3NiSiS7", "space_group": "P1", "property": "altermagnetism and spin splitting", "method": {"name": "r²SCAN", "program": "dft", "known_error": "Its classing of a given order agreed with a second analysis for all 137 antiferromagnets in our tests, so it is as sure as the calculated order and structure."}, "notes": ["The remaining notes are on the crystal's structure and ground state.", "r²SCAN can choose the wrong magnetic order, or give one to a crystal that really has none."], "caution": "The crystal's structure or ground state is in some doubt; see the notes after the results.", "structure": {"cell": {"a": 5.832, "b": 10.36, "c": 10.36, "alpha": 60.12, "beta": 89.91, "gamma": 89.92}, "sites": [["La", "1a", 0, 0, 0], ["La", "1a", 0.0001, 0.485, 0.1128], ["La", "1a", 0.0032, 0.8904, 0.594], ["La", "1a", 0.5048, 0.2474, 0.4679], ["La", "1a", 0.5047, 0.3573, 0.8814], ["La", "1a", 0.5053, 0.7705, 0.3597], ["Ni", "1a", 0.0641, 0.1262, 0.2314], ["Ni", "1a", 0.4939, 0.125, 0.2377], ["Si", "1a", 0.4143, 0.7918, 0.9031], ["Si", "1a", 0.9209, 0.4582, 0.5702], ["S", "1a", 0.0179, 0.2064, 0.3947], ["S", "1a", 0.0189, 0.2886, 0.9895], ["S", "1a", 0.0199, 0.8812, 0.3219], ["S", "1a", 0.2768, 0.651, 0.8269], ["S", "1a", 0.2766, 0.7161, 0.1203], ["S", "1a", 0.2777, 0.009, 0.7623], ["S", "1a", 0.2806, 0.4581, 0.5694], ["S", "1a", 0.5136, 0.0416, 0.0755], ["S", "1a", 0.5144, 0.3709, 0.1523], ["S", "1a", 0.5154, 0.9626, 0.4824], ["S", "1a", 0.7749, 0.7916, 0.903], ["S", "1a", 0.7806, 0.5987, 0.6466], ["S", "1a", 0.7824, 0.2409, 0.71], ["S", "1a", 0.7825, 0.5345, 0.353]], "relaxed_in": "r²SCAN", "starting_structure": "a guess, made by putting other elements into another crystal's structure, and relaxing or resizing it with learned potentials"}, "values": {"is_altermagnet": false, "largest_spin_moment_within_a_sphere_μB": 1.01}, "ground_state": {"method": "r²SCAN", "program": "dft", "energy_above_hull_meV_per_atom": 13, "magnetic_order": "antiferromagnetic"}, "notes_on_the_results": {"notes": ["In the calculated order, spins are parallel out to 2.51 Å, and opposed in all of the Ni1–Ni2 pairs at 3.33 Å. An element's sites are numbered as they come in the structure. The real crystal's pattern can be another.", "It isn't an altermagnet, since a translation takes one spin's atoms to the other's, which makes the two spins' bands the same at every k-point. None of the orders that were searched is one.", "The remaining notes are on the crystal's structure and ground state.", "The crystal's relaxation began in space group P6_3 with 24 atoms in the primitive cell, and didn't keep that symmetry.", "Without a U, the gap in r²SCAN of a compound with moments on an open d shell can be several times too narrow."]}}